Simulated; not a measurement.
{"property": "how strain changes a point defect's energies", "host": "zinc-blende GaAs", "formula": "GaAs", "defect": "B on a site of Ga", "symbol": "B_Ga", "method": "Plane-wave PAW DFT, in a supercell of 256 sites with one k-point away from Γ, Gaussian smearing of 0.01 eV and no symmetry, at 0 K and without vibrations, dispersion or spin–orbit coupling. Each charge starts from its own lowest site, structure and spin, which a search of many sites, rebonded shapes and random moves had found in r²SCAN and HSE06, without strain and with an older build. HSE06 relaxed the atoms to 0.005 eV/Å without strain, and to 0.01 at each strain of the series. DD-r²SCAN and r²SCAN each moved the atoms again, without strain. Each method has its own lattice and elastic constants, and its cutoff's middle is 390 eV in HSE06, 450 eV in DD-r²SCAN and 450 eV in r²SCAN. DD-r²SCAN is a dielectric-dependent global hybrid on r²SCAN, whose 8.6% of exact exchange is the inverse of r²SCAN's optical permittivity. G₀W₀ gives only the slope of the host's gap, on r²SCAN's orbitals and lattice and among 6×6×6 k-points, and warned that its gap or screening isn't converged. Each relaxed cell was searched for lower electronic states. A strained one starts from the unstrained structure and magnetic order, so another form may come lower under strain. Dipoles come from the stress less the perfect supercell's, averaged over the defect's own symmetry.", "known_error": "Against measurements, and as a share of their mean size, HSE06 missed the volumes of 12 dopants in Si, Ge, GaAs and diamond by 20% on average, the pressure shifts of 16 levels in Si, Ge, GaAs and InP by 19%, and the traceless dipoles of 6 defects in Si and diamond by 26%, with every clear sign right. Most of those levels' shifts are largely the band's own. No other host was checked, and so no oxide or nitride.", "definitions": "Strain and stress are positive in tension. The conventional cell's a lies along x and its b in the plane of x and y, and tensors are listed as xx, yy, zz, yz, xz and xy. The elastic dipole is minus the formation energy's slope in the strain, with the atoms' chemical potentials fixed. The relaxation volume is that energy's slope in the pressure, where 1 Å³ is 6.24 meV/GPa. It's the crystal's change of volume at a fixed number of sites. An atom's listed neighbours are only its nearest, and may leave out bonds that are over about a tenth longer. Under biaxial strain the crystal is a film on the named plane with a free face, and under uniaxial stress a bar along the named direction with free sides, both by linear elasticity.", "notes": [], "host_crystal": {"space_group": "F-43m", "a_b_c_Å": {"HSE06": [5.684, 5.684, 5.684], "DD-r²SCAN": [5.658, 5.658, 5.658], "r²SCAN": [5.668, 5.668, 5.668]}, "volume_per_atom_Å3": {"HSE06": 22.95, "DD-r²SCAN": 22.64, "r²SCAN": 22.76}, "bulk_modulus_GPa": {"HSE06": 72, "DD-r²SCAN": 75, "r²SCAN": 72}, "elastic_constants_in_HSE06_GPa": {"C11": 117, "C12": 50, "C44": 60}, "band_gap_eV": {"HSE06": 1.28, "DD-r²SCAN": 1.4, "r²SCAN": 0.96}, "gap_under_pressure_meV_per_GPa": {"HSE06": 117.0, "DD-r²SCAN": 113.9, "r²SCAN": 110.7, "G₀W₀": 123.9}}, "states": [{"charge": 0, "net_spin_μB": 0, "structure_in_HSE06": {"point_group_within_0.04_Å": "-43m", "in_words": "One B has 4 As at 2.17 Å, and lies on a site of Ga, which in the perfect crystal has 4 neighbours at a mean 2.46 Å.", "nearest_atoms_Å": ["B 0.00 0.00 0.00", "As -1.25 -1.25 -1.25", "As 1.25 1.25 -1.25", "As 1.25 -1.25 1.25", "As -1.25 1.25 1.25"]}, "Bader_charges_and_volumes_in_HSE06": "B +0.24 e and 10.3 Å³; the perfect host's As -0.82 e and 29.4 Å³; the perfect host's Ga +0.82 e and 16.5 Å³", "elastic_dipole_eV": {"HSE06": [-10.2, -10.2, -10.2, 0.0, 0.0, 0.0], "DD-r²SCAN": [-10.0, -10.0, -10.0, 0.0, 0.0, 0.0], "r²SCAN": [-9.7, -9.7, -9.7, 0.0, 0.0, 0.0]}, "relaxation_volume_Å3": {"HSE06": -22.7, "DD-r²SCAN": -21.4, "r²SCAN": -21.5}, "slopes_of_the_formation_energy": {"meV_per_%_of_biaxial_strain": {"(0 0 1)": {"HSE06": 117, "DD-r²SCAN": 114, "r²SCAN": 111}}, "meV_per_%_of_strain_under_uniaxial_stress": {"[1 1 0]": {"HSE06": 58, "DD-r²SCAN": 56, "r²SCAN": 55}}}}], "agreement_of_the_methods": "Each of the defect's volumes and slopes has 3 methods. Of the 3 that aren't close to zero, they agree on every sign, and their range is a median 5% of the largest size.", "series_in_HSE06": {"hydrostatic_pressure": {"volume_change_%": [-1.5, 0.0, 1.5], "pressure_GPa": [1.12, 0.0, -1.04], "band_gap_eV": [1.413, 1.285, 1.158], "charge_0": {"change_in_formation_energy_meV": [-156, 0, 150], "mean_distance_from_B_to_its_4_nearest_As_Å": [2.154, 2.166, 2.177]}}, "biaxial_strain_on_(0 0 1)": {"strain_%": [-2.0, -1.0, 0.0, 1.0, 2.0], "stress_GPa": [-2.67, -1.29, 0.0, 1.2, 2.32], "volume_change_per_unit_strain": 1.15, "band_gap_eV": [1.392, 1.342, 1.285, 1.114, 0.947], "charge_0": {"change_in_formation_energy_meV": [-240, -119, 0, 116, 230], "mean_distance_from_B_to_its_4_nearest_As_Å": [2.148, 2.157, 2.166, 2.174, 2.183]}}, "uniaxial_stress_along_[1 1 0]": {"strain_%": [-1.0, 0.0, 1.0], "stress_GPa": [-1.25, 0.0, 1.19], "volume_change_per_unit_strain": 0.56, "band_gap_eV": [1.27, 1.285, 1.2], "charge_0": {"change_in_formation_energy_meV": [-58, 0, 57], "mean_distance_from_B_to_its_4_nearest_As_Å": [2.162, 2.166, 2.17]}}}, "run_times": ["HSE06 relaxation and search for lower states of the perfect supercell, in the DFT code (256 atoms): 90 s on one H200.", "HSE06 relaxation and search for lower states, in the DFT code (256 atoms): 95 s on one H200.", "HSE06 relaxations and searches for lower states under strain of the perfect supercell, in the DFT code, 3 runs (256 atoms): 169 to 311 s each on one H200.", "HSE06 relaxations and searches for lower states under strain, in the DFT code (256 atoms): 694 s on one H200.", "DD-r²SCAN relaxation and search for lower states of the perfect supercell, in the DFT code (256 atoms): 122 s on one H200.", "DD-r²SCAN relaxation and search for lower states, in the DFT code (256 atoms): 125 s on one H200.", "r²SCAN relaxation and search for lower states of the perfect supercell, in the DFT code (256 atoms): 281 s on 32 vCPUs (AMD EPYC).", "r²SCAN relaxation and search for lower states, in the DFT code (256 atoms): 245 s on 32 vCPUs (AMD EPYC)."]}